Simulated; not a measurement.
{"series": "Cr in conducting borides, oxides and phosphides, between the sites", "what_changes": "the host", "about": "These values are gathered from the members' own records, and the series may have further members that aren't given here. A pair of members is compared in the methods that have both. The methods disagree on it if two put it in opposite orders, each by more than any stated margin, and it's otherwise too close to tell if one is within that margin. Signs are counted likewise. A percentage is null where the mean size is within the margin. Agreement between methods doesn't show that they're right.", "quantities": [{"quantity": "the solution energy from the guest's element, in eV", "methods_and_checks": [{"for": ["TiB₂", "ZrB₂", "NbB₂", "MoP", "HfB₂", "TaB₂", "IrO₂"], "about": "Calculated in the DFT code at 0 K, at r²SCAN's structures, which began from a learned potential's search. The other methods are single points. These solution energies haven't been checked against measurements."}, {"for": ["RuO₂"], "about": "The other methods are single points. These solution energies haven't been checked against measurements."}], "members": [{"member": "TiB₂", "note": "Its own record lists a doubt.", "r²SCAN": 9.66, "PBEsol": 9.26, "RPBE": 9.17, "optB86b-vdW": 9.08}, {"member": "ZrB₂", "note": "In its lowest form the guest has taken a host atom's site, and pushed that atom out. Its own record lists a doubt.", "r²SCAN": 9.31, "PBEsol": 9.56, "RPBE": 9.03, "optB86b-vdW": 9.26}, {"member": "NbB₂", "note": "In its lowest form the guest has taken a host atom's site, and pushed that atom out. Its own record lists a doubt.", "r²SCAN": 7.27, "PBEsol": 7.15, "RPBE": 6.83, "optB86b-vdW": 6.88}, {"member": "MoP", "r²SCAN": 5.03, "PBEsol": 4.78, "RPBE": 4.61, "optB86b-vdW": 4.66}, {"member": "RuO₂"}, {"member": "HfB₂", "note": "In its lowest form the guest has taken a host atom's site, and pushed that atom out. Its own record lists a doubt.", "r²SCAN": 10.16, "PBEsol": 10.21, "RPBE": 9.56, "optB86b-vdW": 9.87}, {"member": "TaB₂", "note": "In its lowest form the guest has taken a host atom's site, and pushed that atom out. Its own record lists a doubt.", "r²SCAN": 6.82, "PBEsol": 6.71, "RPBE": 6.25, "optB86b-vdW": 6.4}, {"member": "IrO₂", "r²SCAN": 0.51, "PBEsol": 1.28, "RPBE": 1.02, "optB86b-vdW": 1.06}]}, {"quantity": "the migration barrier as an interstitial, along the easiest direction, in eV", "methods_and_checks": [{"for": ["TiB₂", "ZrB₂", "NbB₂", "MoP", "HfB₂", "TaB₂", "IrO₂"], "about": "Calculated in the DFT code at 0 K, at r²SCAN's structures, which began from a learned potential's search. The other methods are single points. Interstitials' barriers in compounds haven't been checked against measurements."}, {"for": ["RuO₂"], "about": "The other methods are single points. Interstitials' barriers in compounds haven't been checked against measurements."}], "members": [{"member": "TiB₂", "note": "Its own record lists a doubt.", "r²SCAN": 0.65, "PBEsol": 0.65, "RPBE": 0.57, "optB86b-vdW": 0.61}, {"member": "ZrB₂", "note": "In its lowest form the guest has taken a host atom's site, and pushed that atom out. Its own record lists a doubt.", "r²SCAN": 1.53, "PBEsol": 0.88, "RPBE": 1.36, "optB86b-vdW": 1.07}, {"member": "NbB₂", "note": "In its lowest form the guest has taken a host atom's site, and pushed that atom out. Its own record lists a doubt.", "r²SCAN": 1.49, "PBEsol": 1.36, "RPBE": 1.52, "optB86b-vdW": 1.38}, {"member": "MoP", "r²SCAN": 1.02, "PBEsol": 1.09, "RPBE": 1.01, "optB86b-vdW": 1.02}, {"member": "RuO₂"}, {"member": "HfB₂", "note": "In its lowest form the guest has taken a host atom's site, and pushed that atom out. Its own record lists a doubt.", "r²SCAN": 1.76, "PBEsol": 1.25, "RPBE": 1.79, "optB86b-vdW": 1.43}, {"member": "TaB₂", "note": "In its lowest form the guest has taken a host atom's site, and pushed that atom out. Its own record lists a doubt.", "r²SCAN": 2.38, "PBEsol": 2.14, "RPBE": 2.41, "optB86b-vdW": 2.21}, {"member": "IrO₂", "r²SCAN": 0.27, "PBEsol": 0.45, "RPBE": 0.39, "optB86b-vdW": 0.4}]}]}